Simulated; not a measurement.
{"formula": "Rb2BaP4O12", "space_group": "I-4", "property": "orbital make-up of the electronic states", "method": {"name": "r²SCAN, with Löwdin's projections of the states", "program": "our DFT code", "known_error": "In our tests on 61 crystals, our DFT code and VASP agreed within 0.05 eV on a centre and 1 point on a share nine times in ten, but another choice of orbitals often changes a share by 10 to 60% of itself, and typically moves a centre by 0.1 eV, or by 0.3 for an early metal's d and 0.7 for a metal's p."}, "notes": ["Our DFT code projects the states on free atoms' orbitals, made orthogonal by Löwdin's method, and our own script averages over energy, so counts and shares are approximate.", "A shell's centre is the mean energy of the middle 80% of its filled states, over all its element's atoms, and its marks are the means around their 10% and 90% points. Its count includes its share of the bonds, so a formally empty shell has one too.", "What a shell has below the lowest energy that is counted, as in the 2s bands of N, O and F, is left out, so its count can be short.", "Energies are from the valence-band top, and states are counted down to −12 eV, or −17 for Rb 4p and Ba 5p. A shell may have gaps between its marks, so its centre is a mean and needn't be a level. Weight in a distant band can pull a mark far out, and the centre too.", "The shares of the highest filled and the lowest empty state are means over any states that are degenerate with them. Those within 0.3 eV can differ, since a flatter band nearby can outweigh that state.", "The empty d shell of Ba is projected on for the shares, and not for the counts.", "The d shell of Ba is wide enough to take in part of the neighbours' states, so its weight in the filled states can be too high.", "These states are calculated without spin–orbit coupling, which would split Ba 5p and Rb 4p.", "The remaining notes are on the crystal's structure and ground state.", "The gap in r²SCAN is typically 20 to 30% too narrow, by our tests."], "caution": "Some of these results are doubtful; see the notes after them.", "values": {"filled_shells": {"Rb 4p": {"electrons_per_atom": 6.0, "centre_eV": -7.94, "lower_mark_eV": -8.2, "upper_mark_eV": -7.8}, "Ba 5p": {"electrons_per_atom": 5.9, "centre_eV": -9.16, "lower_mark_eV": -9.5, "upper_mark_eV": -6.9}, "P 3p": {"electrons_per_atom": 1.2, "centre_eV": -5.01, "lower_mark_eV": -9.3, "upper_mark_eV": -1.4}, "O 2p": {"electrons_per_atom": 5.1, "centre_eV": -2.22, "lower_mark_eV": -6.6, "upper_mark_eV": -0.2}}, "shares_within_0.3_eV_of_the_valence_band_top_percent": {"O 2p": 95, "Ba 5d": 1, "P 3p": 1, "the rest": 3}, "shares_within_0.3_eV_of_the_conduction_band_bottom_percent": {"O 2p": 3, "the rest": 96}, "shares_of_the_highest_filled_state_percent": {"O 2p": 95, "Ba 5d": 1, "the rest": 3}, "shares_of_the_lowest_empty_state_percent": {"O 2p": 2, "the rest": 98}}, "structure": {"cell": {"a": 7.71, "c": 10.694}, "sites": [["Rb", "4e", 0, 0, 0.1735], ["Ba", "2c", 0, 0.5, 0.25], ["P", "8g", 0.1554, 0.2131, 0.5305], ["O", "8g", 0.0494, 0.8088, 0.5604], ["O", "8g", 0.1286, 0.6892, 0.0445], ["O", "8g", 0.189, 0.7578, 0.3463]], "relaxed_in": "r²SCAN", "starting_structure": "a guess, made by putting other elements into another crystal's structure, and relaxing or resizing it with learned potentials"}, "ground_state": {"method": "r²SCAN", "program": "our DFT code", "energy_above_hull_meV_per_atom": 0, "magnetic_order": "none"}, "notes_on_the_results": {"notes": ["The highest energy at which Rb 4p holds most of the states is −7.80 eV, and the next band begins 0.30 eV above that. The highest energy at which Ba 5p holds most of the states is −8.75 eV, and the next band begins 0.50 eV above that.", "The rest of the states lies in shells that aren't named, such as most elements' outer s, or in no orbital, as between the atoms. At the conduction-band bottom it is so large that the named shells are a poor description. Most metals' empty p shells aren't projected on, so their neighbours' counts and shares take in part of that weight."]}, "run_times": {"this_property": ["Our DFT code, r²SCAN single point with density of states, 2 runs (19 atoms, 5×5×5 k-mesh, 10×10×10 k-mesh for the density of states): 1.8 to 2.1 min each on 16 vCPUs (Intel Xeon).", "Of these, the runs added for the analysis of the shells (methods run: r²SCAN) used 34 vCPU-minutes.", "Of these, the runs added for the analysis of the band edges (methods run: r²SCAN) used 28 vCPU-minutes.", "A calculation may also rest on runs that weren't added for it."]}}